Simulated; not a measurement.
{"reaction": "Ir(EtCp)(chd) + OH → Ir(cyclo[C(CH2CH2)CHCHCHCH])(chd) + H2O", "what": "Abstraction in the gas: OH takes H from C.", "abbreviations": {"EtCp": "ethylcyclopentadienyl, C7H9", "chd": "1,3-cyclohexadiene, C6H8"}, "about": "One reaction of two uncharged molecules in the gas. The first is a precursor for atomic layer or chemical vapour deposition, a fragment of one or the product of its earlier exchanges, and the other a co-reactant, etchant, by-product or radical that it may meet. Such reactions run where doses overlap, and are only analogues of those on a surface. The reaction was listed by rule, so the same pair may react faster in another way, and its molecules may never have been made. Each is taken as a monomer, though some, such as BH3 and many of Al's, dimerise. Formulas show which atoms are joined, and no multiple bonds.", "method": {"program": "PySCF 2.15.1, in Gaussian basis sets with density fitting. Elements beyond Kr have scalar-relativistic core potentials, and lighter ones no relativity.", "search": "The learned potential OrbMol-v2 searched each molecule's shapes, conformers and spins. It sought the path from random guesses with the bonds half made, and by drawing the free molecules together, and followed each saddle down on both sides. Isomers of one complex are taken to interconvert freely.", "structures": "The lowest few forms of each molecule and the lowest path's saddles were relaxed in ωB97X-D3(BJ), in def2-TZVP with def2-SVP on C and H. So were that path's intermediates, and the reactants' complex and the deepest one where the potential binds them by over 34 kJ/mol, in one whole spin. That functional also gave the harmonic vibrations (by finite differences), the dipoles, the Mayer bond orders and the Hirshfeld charges, whose free atoms are spherical, spin-restricted Hartree–Fock ones.", "energies": "Single points on those structures in def2-TZVPD, with no counterpoise correction. ωB97M-V is the main method, and each molecule has the spin that is lowest in it. Open shells are unrestricted, and so is a singlet saddle, pair's complex or molecule with a partly filled d shell, where ωB97X-D3(BJ) finds that lower. Those states were tested for stability only in that functional, from which the others start. The d⁰ molecules of Cr, Ru and Os were tested too, unless a doubt says otherwise, but are taken as open shells only where all four functionals prefer that by 8 kJ/mol or more, since exact exchange favours it. Other singlet molecules are restricted and untested. r²SCAN has no exact exchange, and usually puts barriers too low. Spin–orbit coupling is left out, but for the levels of free O, OH and halogen atoms, which are from separate first-order PBE0 runs in our DFT code.", "thermal_terms": "Ideal gases at 1 bar, of rigid rotors with unscaled harmonic vibrations, each in one conformer. The entropy of modes under about 100 cm⁻¹ is damped by Grimme's formula. All the methods share these terms.", "rates": "Transition-state theory from the free reactants over each saddle, with Eckart's tunnelling. That is in series with their meeting, as hard spheres 5 Å across, and with the products' parting, by detailed balance with such a meeting (or for a single product, with its falling apart at kT/h). They're forward rates, in the limit of high pressure, with any complex in a steady state. An error of 10 kJ/mol changes one eightfold at 300 °C. The shared entropies' error can be tenfold too, and isn't in the spread."}, "known_errors": ["Against measurements on small molecules, ωB97M-V missed three of our five marks. Its reaction enthalpies are off by 7 kJ/mol on average (8%) in 27 cases with no transition metal, which passed, and by 20 (24%) in 14 with one, which missed. Its 16 rates of abstraction are off threefold on average, which passed. Its 12 other rates are off twentyfold, and their changes between like cases by 106%, which missed. The worst are its only two of transition metals: Ti(NMe2)4 with NH3 is ten million times too slow, for no known reason, and Fe(CO)4 with H2, which changes spin, 20,000 times too fast. Its 20 activation energies are off by 7 kJ/mol (42%), which missed. In that order CCSD(T), which lacks that Ti case, is off by 6%, 16%, elevenfold, eightfold and 21%. Four more cases have no calculated rate. Nearly all the rates are of silanes and germanes, and none is of Mo, W, Ru, Rh or Ir, nor of an exchange between centres, a silylation, an addition to an oxo or a transfer of O.", "In 47 random cases with a rate, most of them small, a separate search from other random starts gave one over ten times higher in 1 (2%), by 300,000 times, and over ten times lower in 2.", "DFT refines only the potential's lowest saddle for a stage, unless that fails. "], "molecules": {"Ir(EtCp)(chd)": {"spin": "singlet", "reacting_bonds": ["C–H 1.10 Å, order 0.97"], "charges_e": ["Ir +0.15", "C -0.12"], "dipole_D": 1.07, "symmetry_number": 1}, "OH": {"spin": "doublet", "dipole_D": 1.75, "symmetry_number": 1}, "Ir(cyclo[C(CH2CH2)CHCHCHCH])(chd)": {"spin": "doublet", "charges_e": ["Ir +0.15"], "dipole_D": 1.18, "symmetry_number": 1}, "H2O": {"spin": "singlet", "reacting_bonds": ["O–H 0.96 Å, order 1.00"], "dipole_D": 2.05, "symmetry_number": 2}}, "reaction_enthalpy_at_298_K_kJ_mol": {"ωB97M-V": -66.7, "PW6B95-D3(BJ)": -66.3, "PBE0-D3(BJ)": -69.7, "r²SCAN-D4": -76.6, "range": "10.3 kJ/mol, 15% of their mean size", "signs": "agree"}, "of_which_zero_point_kJ_mol": -6.1, "reaction_entropy_at_298_K_J_mol_K": 13.0, "ωB97M-V_reaction_free_energy_at_1_bar_kJ_mol": {"100 °C": -71.7, "200 °C": -73.4, "300 °C": -75.1, "400 °C": -77.0}, "paths": [{"whole_spin": "doublet", "tries": 224, "path": "The lowest found. A lower one may exist.", "stages": [{"saddle_between": "the reactants' complex and the products' complex, by descents on the potential, whose saddle is like this one", "imaginary_mode_cm-1": "1011i", "enthalpy_over_the_free_reactants_at_298_K_kJ_mol": {"ωB97M-V": -7.5, "PW6B95-D3(BJ)": -17.3, "PBE0-D3(BJ)": -21.8, "r²SCAN-D4": -34.9, "range": "27.4 kJ/mol, 134% of their mean size", "signs": "agree"}, "of_which_zero_point_kJ_mol": -4.3, "entropy_at_298_K_J_mol_K": -148.3, "parting": ["C–H 1.22 Å, order 0.69"], "forming": ["O–H 1.32 Å, order 0.39"], "charge_on_the_first_reactants_atoms_e": 0.14, "spin_on_them": 0.39, "structure_Å": "Ir 0.00 0.00 0.00; C 0.49 -3.17 1.72; H 0.62 -4.17 2.16; H -0.41 -3.13 1.09; H 1.42 -3.08 0.94; C 0.57 -2.04 2.73; H 1.53 -2.11 3.27; H -0.22 -2.18 3.48; C 0.45 -0.65 2.15; C 1.52 0.18 1.69; H 2.57 -0.10 1.64; C 0.97 1.45 1.32; H 1.54 2.31 0.95; C -0.44 1.44 1.58; H -1.13 2.27 1.47; C -0.76 0.12 2.06; H -1.75 -0.23 2.36; C -0.34 -1.49 -1.47; H -0.11 -2.54 -1.30; C 0.66 -0.56 -1.93; H 1.69 -0.88 -2.14; C 0.20 0.80 -1.95; H 0.98 1.56 -2.09; C -1.14 1.14 -2.59; H -1.05 1.12 -3.69; H -1.41 2.18 -2.32; C -2.21 0.16 -2.09; H -3.02 0.69 -1.57; H -2.68 -0.38 -2.94; C -1.58 -0.84 -1.13; H -2.30 -1.47 -0.59; O 2.40 -2.69 0.15; H 2.02 -1.80 -0.02"}], "lowest_complexes_found": [{"what": "the reactants' complex", "enthalpy_over_the_free_reactants_at_298_K_kJ_mol": {"signs": "agree"}, "entropy_at_298_K_J_mol_K": -135.7, "parting": ["C–H 1.10 Å, order 0.97"], "forming": ["O–H 2.49 Å, order 0.00"], "other_bonds_between_the_two": ["Ir–O 2.07 Å, order 0.80"], "charge_on_the_first_reactants_atoms_e": 0.28, "spin_on_them": 0.9}]}], "rates": {"°C": [100, 200, 300, 400], "log10_rate_constant_cm3_per_molecule_and_s": {"ωB97M-V": [-13.1, -13.2, -13.2, -13.2], "PW6B95-D3(BJ)": [-11.8, -12.1, -12.3, -12.4], "PBE0-D3(BJ)": [-11.1, -11.6, -11.9, -12.1], "r²SCAN-D4": [-9.6, -10.2, -10.7, -11.1], "range": [3.5, 3.0, 2.5, 2.1]}, "ωB97M-V_log10_chance_per_collision": [-3.9, -4.0, -4.0, -4.1], "ωB97M-V_limited_at_300_°C_by": "a saddle", "ωB97M-V_tunnelling_factor_at_the_highest_saddle": [1.0, 1.0, 1.0, 1.0]}, "run_times": ["search over shapes, conformers and spins, with the learned potential OrbMol-v2, 2 runs (30 to 31 atoms): 160 to 228 s each on 16 vCPUs (AMD EPYC).", "ωB97X-D3(BJ) relaxations and vibrations, and single points in four functionals, in PySCF, 2 runs (30 to 31 atoms): 3,992 to 8,925 s each on 16 vCPUs (AMD EPYC).", "search over shapes, conformers and spins, with the learned potential OrbMol-v2, 2 runs (2 to 3 atoms): 9 to 13 s each on 4 vCPUs (Intel Xeon).", "ωB97X-D3(BJ) relaxations and vibrations, and single points in four functionals, in PySCF, 2 runs (2 to 3 atoms): 7 to 18 s each on 4 vCPUs (AMD EPYC).", "search for a reaction's path, with the learned potential OrbMol-v2, 2 runs (33 atoms): 715 to 2,022 s each on 16 vCPUs (AMD EPYC, Intel Xeon).", "ωB97X-D3(BJ) saddle search and vibrations, and single points in four functionals, in PySCF (33 atoms): 8,540 s on 16 vCPUs (AMD EPYC).", "ωB97X-D3(BJ) relaxation of a complex, its vibrations, and single points in four functionals, in PySCF (33 atoms): 6,879 s on 16 vCPUs (AMD EPYC)."]}